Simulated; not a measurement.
{"formula": "Sr3CdRhO6", "space_group": "R-3c", "property": "effective masses", "method": {"name": "r²SCAN without spin–orbit coupling or phonons, as the bare bands' conductivity masses, averaged over each edge's carriers at 300 K", "program": "The DFT code and BoltzTraP2 26.3.1", "known_error": "Our tests don't cover masses that fail their checks, or that are from a gap under 0.1 eV."}, "notes": ["Carrier masses, by BoltzTraP2 on the DFT code's bands in r²SCAN without spin–orbit coupling, whose gap is 0.06 eV. They are averaged over the carriers in all of a band edge's valleys at 300 K, with one relaxation time, and over magnetic domains. Below, k is in the reciprocal axes of the conventional cell. The figures in these notes are only a guide, and aren't given as values.", "The remaining notes are on the crystal's structure and ground state.", "r²SCAN can choose the wrong magnetic order, or give one to a crystal that really has none."], "caution": "Some of these results are doubtful; see the notes after them.", "values": {"electron_mass_mₑ": null, "hole_mass_mₑ": null}, "structure": {"cell": {"a": 9.629, "c": 11.569}, "sites": [["Sr", "18e", 0.3639, 0, 0.25], ["Cd", "6a", 0, 0, 0.25], ["Rh", "6b", 0, 0, 0], ["O", "36f", 0.0221, 0.178, 0.3953]], "relaxed_in": "r²SCAN", "starting_structure": "a guess, made by putting other elements into another crystal's structure, and relaxing or resizing it with learned potentials"}, "ground_state": {"method": "r²SCAN", "program": "dft", "energy_above_hull_meV_per_atom": 0, "magnetic_order": "ferromagnetic"}, "notes_on_the_results": {"notes": ["Electrons, whose edge lies at a point near k = (0.21, 0, 0.6): 6.08 mₑ in the ab plane and 3.60 along c, with a harmonic mean of 4.95. Their density-of-states mass, that of one band with both spins which would hold as many carriers as all their valleys do, is 3.51 mₑ. At the edge's own wavevector, the next band of its spin lies 0.15 eV higher. Among the states within 0.1 eV of the edge, that vertical distance falls to zero. The other spin's edge lies about 2.47 eV higher.", "Holes, whose edge lies at a point near k = (0, 0.61, 0.79): 3.23 mₑ in the ab plane and 3.07 along c, with a harmonic mean of 3.18. Their density-of-states mass, that of one band with both spins which would hold as many carriers as all their valleys do, is 3.03 mₑ. At the edge's own wavevector, the next band of its spin lies 0.30 eV lower. Among the states within 0.1 eV of the edge, that vertical distance falls to about 0.10 eV. The other spin's edge lies about 0.19 eV lower.", "With a gap under 0.1 eV the masses are unsure, since a slight error in the levels could close it, or change a light mass greatly.", "The remaining notes are on the crystal's structure and ground state.", "A distortion to a lower symmetry strains the crystal by up to 0.7% and shifts atoms by up to 0.04 Å, which is averaged out in the structure that is given.", "Without a U, the gap in r²SCAN of a compound with moments on an open d shell can be several times too narrow.", "The ground state leaves out spin–orbit coupling, which is strong on Rh, and can change or remove the moments, and with them the order and any gap."]}, "run_times": {"this_property": ["r²SCAN single point with band energies, 7 runs (22 atoms, 288 k-points, spin-polarised): from 48 s (bands at 27 k-points) to 1.9 min (bands at 320 k-points) on 16 vCPUs (Intel Xeon), summing to 9.0 min.", "BoltzTraP2, band interpolation and Boltzmann transport (22 atoms, 9 bands, 589 irreducible k-points): 22 s on 4 vCPUs (Intel Xeon).", "Together these used 2.4 vCPU-hours."]}}